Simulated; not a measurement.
{"formula": "Y2Pd3AgSn4", "space_group": "P-4m2", "property": "plasma frequency and Fermi velocity", "method": {"name": "r²SCAN", "program": "The DFT code and BoltzTraP2 26.3.1", "known_error": "In our tests on 28 metals, its plasma frequencies missed the measured ones by 13% in the median and were mostly too high, most of all in the magnets Fe and FeSn, at 1.7 and 2.6 times the measured."}, "notes": ["BoltzTraP2 interpolated the bands from 243 irreducible k-points. The sums over the Fermi surface are at 300 K, without spin–orbit coupling. The plasma frequency is Drude's, unscreened. All electrons are taken to have one mean free path λ, which isn't calculated. Correlations that make electrons heavier are left out."], "structure": {"cell": {"a": 4.388, "c": 11.357}, "sites": [["Y", "2g", 0, 0.5, 0.2435], ["Pd", "1a", 0, 0, 0], ["Pd", "2g", 0, 0.5, 0.6352], ["Ag", "1b", 0.5, 0.5, 0], ["Sn", "1c", 0.5, 0.5, 0.5], ["Sn", "1d", 0, 0, 0.5], ["Sn", "2g", 0, 0.5, 0.8612]], "relaxed_in": "r²SCAN", "starting_structure": "a guess, made by putting other elements into a known structure and scaling its cell"}, "values": {"plasma_frequency_eV": 4.99, "rms_fermi_velocity_1e5_m_per_s": 7.19, "resistivity_times_mean_free_path_1e-16_ohm_m2": 14.7, "lowest_plasma_frequency_eV": 4.56, "highest_plasma_frequency_eV": 5.19, "resistivity_times_mean_free_path_along_best_axis_1e-16_ohm_m2": 13.6, "resistivity_times_mean_free_path_along_worst_axis_1e-16_ohm_m2": 17.3}, "ground_state": {"method": "r²SCAN", "program": "dft", "energy_above_hull_meV_per_atom": 60, "magnetic_order": "none"}, "notes_on_the_results": {"notes": ["The plasma frequency is 5.19 eV in the ab plane and 4.56 along c, with a root mean square of 4.99. On their own k-mesh, these sums have 0.40 states per eV and atom at the Fermi level.", "The resistivity times λ is 13.6 × 10⁻¹⁶ Ω m² in the ab plane and 17.3 along c, with a harmonic mean of 14.7."]}, "run_times": {"this_property": ["r²SCAN single point with band energies (10 atoms, 196 k-points, bands at 45 k-points): 30 s on 4 vCPUs (AMD EPYC).", "r²SCAN single point with band energies, 4 runs (10 atoms, 196 k-points): from 14 s (bands at 105 k-points) to 32 s (bands at 320 k-points) on 16 vCPUs (AMD EPYC), summing to 96 s.", "BoltzTraP2, band interpolation and Boltzmann transport, 3 runs (10 atoms, 6 bands): from 5 s (45 irreducible k-points) to 9 s (105 irreducible k-points) on 4 vCPUs (AMD EPYC), summing to 22 s.", "Together these used 29 vCPU-minutes."]}}